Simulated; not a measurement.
{"material": "Fm-3m Pd(111) on R-3m MgCN₂(01-12)", "family": "metals on semiconductors and insulators", "design": {"substrate": "MgCN2", "film": "Pd", "fit": 1}, "method": "One abrupt interface between two stoichiometric slabs in vacuum, at 0 K, with the film strained to the substrate. Indices are on the axes of each space group's standard setting. Each crystal was relaxed beforehand in r²SCAN+rVV10 in VASP. The learned potential PET-MAD ranked its faces and endings, and with D3 chose the arrangement, and but for magnetic metals and some other magnets set the film's thinning and inner displacements and each slab's far face, which DFT holds as they are. r²SCAN+rVV10 in our DFT code (PAW, 480 eV, dipole correction) relaxed up to 6 Å on each side of the interface, and the same atoms of each slab alone, for up to three pairs of endings. The values are those of the pair with the highest work of separation less the cost of its two cuts, which is the potential's less what the bare slabs gain in DFT. Band edges are those of the unstrained bulk crystals in HSE06, plus any spin–orbit shift from r²SCAN in VASP, lined up by the atoms' potentials in each slab's middle, and followed to the interface along any field there.", "check_against_measurements": {"summary": "The barriers were compared with published measurements on 249 pairs, whatever face was measured and with a pair's two barriers related by its measured gap, and were 0.45 eV off for electrons and 0.53 for holes (root mean square), with the largest misses on wide gaps. Their differences between two substrates under one metal beat predicting none, though for electrons only narrowly without the gaps of over 5 eV, but those between two metals on one substrate didn't: they were 0.44 eV off against 0.38, though 70% of those measured at 0.2 eV or more had the right sign. The works were compared with those of 62 pairs, mostly from liquid drops on ceramics or glass and then raised by 28% (the median by which the solid metals' calculated surface energies exceed their liquids' measured surface tensions), and were 0.76 J/m² too high on average, most of all on nitrides, SiC and diamond, and their differences were worse than predicting none (1.04 against 0.54 J/m²). The dipole is unchecked. Where two metals' barriers were calculated to differ by 0.65 eV or more, the measured difference was typically a third of that, so a ranking of metals is the calculation's, and may not hold in real contacts. The 25 electron barriers that were calculated at 0.6 eV or less, with 1.5 eV or more for holes, were 0.5 eV too low on average. About a fifth of the library was added after this comparison: most of its magnets, ordered alloys and semimetals, every crystal of over 24 atoms, and those with Pr, Nd or a noble gas. Eleven electron barriers with those metals, seven of them Cr's, were then 0.77 eV off, or 0.43 without Cr on BN, which was 2.2 eV too low. Three more were stopped unfinished.", "properties": {"electron barrier": {"bar": "missed, with an error in a change of substrate of 0.63 eV, against a bar of 0.40 and 1.31 for predicting no change", "least_change_taken_as_resolved": "0.65 eV"}, "hole barrier": {"bar": "missed, with an error in a change of substrate of 0.80 eV, against a bar of 0.40 and 1.71 for predicting no change", "least_change_taken_as_resolved": "0.8 eV"}}, "failed": {"a barrier's change between two metals on one substrate": "an error of 0.44 eV, against a bar of 0.40 and 0.38 for predicting no change", "work of separation": "an error in a change of 1.04 J/m², against a bar of 0.45 and 0.54 for predicting no change"}}, "known_limit": "Against measurements of liquid metals on crystals with a gap, this method's works of separation did worse than predicting no change. They are those of ideal, clean faces, and can be many times the measured ones, above all on diamond, SiC and nitrides. Our DFT code often warns that a k-mesh, which is shifted off Γ, lacks the crystal's symmetry. For 107 bulk crystals with that warning, the HSE06 gaps were within 0.1 eV of VASP's. Its effect on the slabs is untested.", "warnings": ["Nothing tests how far the two crystals would react in time, or whether this interface could be grown. Other faces, endings or oxygen contents can give very different values."], "substrate": {"formula": "MgCN2", "space_group": "R-3m", "lattice_lengths_A": [3.243, 3.243, 14.116], "face": "(01-12)", "cells_in_the_ending": 1, "outer_planes_before_relaxing": "N, MgC at 0.5 Å, N at 0.9 Å, N at 2.6 Å", "on_the_relaxed_bare_face": "each element's outermost atom lies at a depth of 0.0 Å for N, 0.3 Å for C and 0.5 Å for Mg", "hse06_gap_eV": 5.03, "r2scan_rvv10_gap_without_spin_orbit_coupling_eV": 4.21, "spin_orbit_coupling_included": false, "bare_ionisation_energy_eV": 6.16, "bare_electron_affinity_eV": 1.13}, "film": {"formula": "Pd", "space_group": "Fm-3m", "lattice_lengths_A": [3.897, 3.897, 3.897], "face": "(111)", "cells_in_the_ending": 1, "outer_planes_before_relaxing": "Pd, Pd at 2.3 Å", "note": "The lattice lengths are the unstrained crystal's, and the bare levels the strained film's.", "bare_work_function_eV": 5.35}, "fit": "15 cells of Pd(111) on 6 of MgCN₂(01-12), with [10-1] along [4-1-3-1], in 98.5 Å² and 258 atoms; the film is strained by +1.1% and −1.2% in the plane and +0.2% along its normal", "values": {"electron_barrier_eV": 3.0, "hole_barrier_eV": 2.02, "work_of_separation_J_per_m2": 0.88, "shortest_distance_across_A": 2.21, "interface_dipole_eV": 1.22}, "standard_errors": {}, "definitions": {"electron_barrier_eV": "The substrate's conduction edge less the Fermi level.", "hole_barrier_eV": "The Fermi level less the substrate's valence edge.", "work_of_separation_J_per_m2": "The energy to part the interface into two relaxed slabs, with the film still strained.", "shortest_distance_across_A": "The shortest distance between an atom of the substrate and one of the film.", "interface_dipole_eV": "How far joining raises the film's levels against the substrate's, from where a common vacuum level puts them."}, "search": ["the learned potential PET-MAD, with D3's dispersion, relaxed 32 placings, and has a work of separation of 1.09 J/m² for this one", "MgCN₂ ends, before relaxing and in one cell of its face, in N, MgC at 0.5 Å, N at 0.9 Å, N at 2.6 Å"], "other_endings": [], "bonding": "shortest distance across 2.21 Å (Pd–N, the film's atom first); contacts within 1.17 times their covalent radii and 0.7 Å of both atoms' shortest: Pd–N 4.1 per nm² at 2.21–2.42 Å, Pd–Mg 10.1 per nm² at 2.77–3.22 Å", "structure": {"cell_A": [[6.486, 5.064, 0.0], [-6.486, 10.128, 0.0], [0.0, 0.0, 43.2]], "symbols": "N Mg C N N Mg C N N Mg C N N Mg C N N Mg C N N Mg C N N Mg C N N Mg C N N Mg C N N Mg C N N Mg C N N Mg C N N Mg C N N Mg C N N Mg C N N Mg C N N Mg C N N Mg C N N Mg C N N Mg C N N Mg C N N Mg C N N Mg C N N Mg C N N Mg C N N Mg C N N Mg C N N Mg C N N Mg C N N Mg C N N Mg C N N Mg C N N Mg C N N Mg C N N Mg C N N Mg C N N Mg C N N Mg C N N Mg C N N Mg C N N Mg C N N Mg C N Pd Pd Pd Pd Pd Pd Pd Pd Pd Pd Pd Pd Pd Pd Pd Pd Pd Pd Pd Pd Pd Pd Pd Pd Pd Pd Pd Pd Pd Pd Pd Pd Pd Pd Pd Pd Pd Pd Pd Pd Pd Pd Pd Pd Pd Pd Pd Pd Pd Pd Pd Pd Pd Pd Pd Pd Pd Pd Pd Pd Pd Pd Pd Pd Pd Pd Pd Pd Pd Pd Pd Pd Pd Pd Pd Pd Pd Pd Pd Pd Pd Pd Pd Pd Pd Pd Pd Pd Pd Pd", "substrate_atoms": 168, "positions_from_the_learned_potential_A": [[-1.62, 7.54, 6.7], [-0.0, 8.85, 7.14], [-1.62, 6.38, 7.02], [-1.62, 5.2, 7.39], [-0.0, 8.62, 9.27], [-1.62, 10.01, 9.63], [-3.24, 7.47, 9.68], [-3.24, 6.33, 10.09], [-1.62, 9.65, 11.81], [-3.24, 5.98, 12.27], [-1.62, 8.51, 12.27], [-1.62, 7.37, 12.72], [-0.0, 5.62, 14.42], [-1.62, 7.01, 14.87], [-0.0, 9.55, 14.87], [-3.24, 8.41, 15.33], [-1.62, 6.66, 17.03], [-3.24, 8.05, 17.48], [-1.62, 5.52, 17.48], [-1.62, 9.45, 17.94], [0.0, 7.7, 19.67], [-1.62, 9.09, 20.09], [-3.23, 6.56, 20.1], [-3.22, 5.42, 20.53], [-1.6, 8.7, 22.34], [-3.21, 5.07, 22.67], [-1.58, 7.55, 22.78], [-1.56, 6.37, 23.11], [-1.62, 12.61, 6.7], [-0.0, 13.91, 7.14], [-1.62, 11.44, 7.02], [-1.62, 10.26, 7.39], [-0.0, 13.68, 9.27], [4.86, 4.95, 9.63], [-3.24, 12.54, 9.68], [-3.24, 11.39, 10.09], [4.86, 4.58, 11.81], [-3.24, 11.04, 12.27], [-1.62, 13.57, 12.27], [-1.62, 12.43, 12.72], [-0.0, 10.68, 14.42], [-1.62, 12.08, 14.87], [-0.0, 14.61, 14.87], [3.24, 3.34, 15.33], [-1.62, 11.72, 17.03], [3.24, 2.99, 17.48], [-1.62, 10.58, 17.48], [4.86, 4.38, 17.94], [-0.0, 12.77, 19.67], [4.86, 4.03, 20.08], [-3.24, 11.61, 20.12], [-3.24, 10.48, 20.57], [-1.64, 13.79, 22.35], [-3.24, 10.12, 22.7], [-1.64, 12.64, 22.77], [-1.62, 11.47, 23.13], [1.62, 2.48, 6.7], [3.24, 3.78, 7.14], [1.62, 1.31, 7.02], [-4.86, 10.26, 7.39], [3.24, 3.56, 9.27], [1.62, 4.95, 9.63], [-0.0, 2.41, 9.68], [-0.0, 1.26, 10.09], [1.62, 4.58, 11.81], [-0.0, 0.91, 12.27], [1.62, 3.44, 12.27], [1.62, 2.3, 12.72], [-3.24, 10.68, 14.42], [1.62, 1.95, 14.87], [3.24, 4.48, 14.87], [0.0, 3.34, 15.33], [1.62, 1.59, 17.03], [0.0, 2.99, 17.48], [-4.86, 10.58, 17.48], [1.62, 4.38, 17.94], [3.25, 2.62, 19.67], [1.62, 4.03, 20.06], [-0.01, 1.49, 20.12], [-0.02, 0.36, 20.58], [1.62, 3.69, 22.27], [6.46, 5.08, 22.7], [1.62, 2.55, 22.7], [1.63, 1.4, 23.11], [1.62, 7.54, 6.7], [3.24, 8.85, 7.14], [1.62, 6.38, 7.02], [1.62, 5.2, 7.39], [3.24, 8.62, 9.27], [1.62, 10.01, 9.63], [-0.0, 7.47, 9.68], [-0.0, 6.33, 10.09], [1.62, 9.65, 11.81], [0.0, 5.98, 12.27], [1.62, 8.51, 12.27], [1.62, 7.37, 12.72], [3.24, 5.62, 14.42], [1.62, 7.01, 14.87], [3.24, 9.55, 14.87], [0.0, 8.41, 15.33], [1.62, 6.66, 17.03], [0.0, 8.05, 17.48], [1.62, 5.52, 17.48], [1.62, 9.45, 17.94], [3.24, 7.69, 19.66], [1.63, 9.1, 20.07], [0.0, 6.56, 20.09], [0.0, 5.41, 20.52], [1.64, 8.79, 22.26], [0.01, 5.05, 22.64], [1.59, 7.65, 22.68], [1.55, 6.49, 23.08], [1.62, 12.61, 6.7], [-3.24, 8.85, 7.14], [1.62, 11.44, 7.02], [1.62, 10.26, 7.39], [-3.24, 8.62, 9.27], [-4.87, 10.01, 9.63], [-0.0, 12.54, 9.68], [-0.0, 11.39, 10.09], [-4.86, 9.65, 11.81], [-0.0, 11.04, 12.27], [-4.86, 8.51, 12.27], [1.62, 12.43, 12.72], [-3.24, 5.62, 14.42], [1.62, 12.08, 14.87], [-3.24, 9.55, 14.87], [0.0, 13.47, 15.33], [1.62, 11.72, 17.03], [0.0, 13.12, 17.48], [1.62, 10.58, 17.48], [-4.86, 9.45, 17.94], [-3.25, 7.71, 19.67], [-4.87, 9.1, 20.09], [-0.01, 11.63, 20.11], [-0.01, 10.5, 20.55], [-4.89, 8.76, 22.32], [0.02, 10.16, 22.67], [-4.83, 7.61, 22.73], [1.72, 11.52, 23.13], [4.86, 7.54, 6.7], [-0.0, 3.78, 7.14], [4.86, 6.38, 7.02], [4.86, 5.2, 7.39], [-0.0, 3.56, 9.27], [-1.62, 4.95, 9.63], [3.24, 7.47, 9.68], [3.24, 6.33, 10.09], [-1.62, 4.58, 11.81], [3.24, 5.98, 12.27], [-1.62, 3.44, 12.27], [4.86, 7.37, 12.72], [-0.0, 0.56, 14.42], [4.86, 7.01, 14.87], [-0.0, 4.48, 14.87], [3.24, 8.41, 15.33], [4.86, 6.66, 17.03], [3.24, 8.05, 17.48], [4.86, 5.52, 17.48], [-1.62, 4.38, 17.94], [0.01, 2.62, 19.65], [-1.62, 4.02, 20.07], [3.24, 6.55, 20.1], [3.24, 5.42, 20.55], [-1.6, 3.64, 22.28], [3.19, 5.08, 22.69], [4.82, 7.57, 22.73], [4.76, 6.42, 23.15], [-3.17, 7.96, 36.5], [-2.59, 9.43, 34.25], [-2.01, 10.91, 32.02], [-3.14, 8.01, 29.79], [-2.54, 9.53, 27.52], [-1.56, 8.32, 25.3], [-3.6, 10.66, 36.5], [-3.02, 12.13, 34.25], [4.05, 3.48, 32.02], [-3.56, 10.71, 29.78], [-3.0, 12.21, 27.53], [-1.94, 11.0, 25.24], [2.45, 3.24, 36.5], [3.03, 4.7, 34.25], [3.62, 6.18, 32.02], [2.48, 3.29, 29.78], [3.08, 4.8, 27.54], [4.1, 3.58, 25.32], [1.16, 11.34, 36.5], [-4.75, 7.74, 34.25], [-4.17, 9.22, 32.02], [1.18, 11.38, 29.81], [-4.72, 7.82, 27.6], [-3.78, 6.6, 25.26], [0.72, 14.04, 36.5], [-5.18, 10.44, 34.25], [1.89, 1.79, 32.02], [-5.74, 9.03, 29.82], [-5.14, 10.52, 27.6], [-4.15, 9.29, 25.34], [0.29, 1.55, 36.5], [0.87, 3.02, 34.25], [1.45, 4.49, 32.02], [0.32, 1.61, 29.81], [0.93, 3.09, 27.55], [1.92, 1.83, 25.26], [-0.14, 4.25, 36.5], [0.44, 5.72, 34.25], [1.02, 7.19, 32.02], [-0.12, 4.3, 29.78], [0.45, 5.77, 27.51], [1.52, 4.55, 25.3], [-0.57, 6.95, 36.5], [0.01, 8.42, 34.25], [0.59, 9.89, 32.02], [-0.55, 6.99, 29.76], [0.06, 8.44, 27.51], [1.09, 7.22, 25.23], [-1.0, 9.65, 36.5], [-0.42, 11.12, 34.25], [0.16, 12.59, 32.02], [-0.98, 9.68, 29.78], [-0.4, 11.17, 27.59], [0.63, 9.93, 25.36], [-1.44, 12.35, 36.5], [-0.86, 13.82, 34.25], [6.21, 5.17, 32.02], [-1.42, 12.39, 29.8], [-0.83, 13.89, 27.61], [0.18, 12.7, 25.39], [4.62, 4.92, 36.5], [5.2, 6.39, 34.25], [-0.71, 2.8, 32.02], [4.63, 4.98, 29.8], [5.23, 6.5, 27.62], [6.26, 5.25, 25.43], [4.18, 7.62, 36.5], [-1.72, 4.03, 34.25], [-1.14, 5.5, 32.02], [4.19, 7.69, 29.8], [-1.69, 4.14, 27.53], [-0.64, 2.94, 25.36], [-2.73, 5.26, 36.5], [-2.15, 6.73, 34.25], [-1.57, 8.2, 32.02], [-2.71, 5.32, 29.78], [-2.17, 6.82, 27.51], [-1.17, 5.64, 25.2], [2.02, 5.94, 36.5], [2.6, 7.41, 34.25], [3.18, 8.88, 32.02], [2.04, 5.98, 29.77], [2.63, 7.46, 27.54], [3.75, 6.28, 25.26], [1.59, 8.64, 36.5], [2.17, 10.11, 34.25], [-3.74, 6.52, 32.02], [1.6, 8.67, 29.78], [2.2, 10.17, 27.58], [3.21, 8.96, 25.32]], "relaxed_positions_A": [[-1.62, 7.54, 6.7], [-0.0, 8.85, 7.14], [-1.62, 6.38, 7.02], [-1.62, 5.2, 7.39], [-0.0, 8.62, 9.27], [-1.62, 10.01, 9.63], [-3.24, 7.47, 9.68], [-3.24, 6.33, 10.09], [-1.62, 9.65, 11.81], [-3.24, 5.98, 12.27], [-1.62, 8.51, 12.27], [-1.62, 7.37, 12.72], [0.0, 5.62, 14.42], [-1.62, 7.01, 14.87], [0.0, 9.55, 14.87], [-3.24, 8.41, 15.33], [-1.62, 6.66, 17.03], [-3.24, 8.05, 17.48], [-1.62, 5.52, 17.48], [-1.62, 9.45, 17.94], [-0.0, 7.71, 19.65], [-1.62, 9.09, 20.11], [-3.23, 6.56, 20.09], [-3.22, 5.42, 20.52], [-1.61, 8.72, 22.32], [-3.21, 5.08, 22.69], [-1.59, 7.57, 22.76], [-1.58, 6.4, 23.12], [-1.62, 12.61, 6.7], [-0.0, 13.91, 7.14], [-1.62, 11.44, 7.02], [-1.62, 10.26, 7.39], [-0.0, 13.68, 9.27], [4.86, 4.95, 9.63], [-3.24, 12.54, 9.68], [-3.24, 11.39, 10.09], [4.86, 4.58, 11.81], [-3.24, 11.04, 12.27], [-1.62, 13.57, 12.27], [-1.62, 12.43, 12.72], [0.0, 10.68, 14.42], [-1.62, 12.08, 14.87], [0.0, 14.61, 14.87], [3.24, 3.34, 15.33], [-1.62, 11.72, 17.03], [3.24, 2.99, 17.48], [-1.62, 10.58, 17.48], [4.86, 4.38, 17.94], [-0.0, 12.77, 19.66], [4.86, 4.03, 20.1], [-3.24, 11.62, 20.11], [-3.24, 10.48, 20.56], [-1.64, 13.8, 22.31], [-3.25, 10.13, 22.72], [-1.64, 12.65, 22.75], [-1.63, 11.48, 23.13], [1.62, 2.48, 6.7], [3.24, 3.78, 7.14], [1.62, 1.31, 7.02], [-4.86, 10.26, 7.39], [3.24, 3.56, 9.27], [1.62, 4.95, 9.63], [-0.0, 2.41, 9.68], [-0.0, 1.26, 10.09], [1.62, 4.58, 11.81], [0.0, 0.91, 12.27], [1.62, 3.44, 12.27], [1.62, 2.3, 12.72], [-3.24, 10.68, 14.42], [1.62, 1.95, 14.87], [3.24, 4.48, 14.87], [0.0, 3.34, 15.33], [1.62, 1.59, 17.03], [0.0, 2.99, 17.48], [-4.86, 10.58, 17.48], [1.62, 4.38, 17.94], [3.24, 2.63, 19.65], [1.62, 4.03, 20.08], [-0.01, 1.49, 20.1], [-0.02, 0.36, 20.56], [1.62, 3.72, 22.25], [6.47, 5.11, 22.73], [1.63, 2.58, 22.69], [1.63, 1.43, 23.1], [1.62, 7.54, 6.7], [3.24, 8.85, 7.14], [1.62, 6.38, 7.02], [1.62, 5.2, 7.39], [3.24, 8.62, 9.27], [1.62, 10.01, 9.63], [-0.0, 7.47, 9.68], [-0.0, 6.33, 10.09], [1.62, 9.65, 11.81], [0.0, 5.98, 12.27], [1.62, 8.51, 12.27], [1.62, 7.37, 12.72], [3.24, 5.62, 14.42], [1.62, 7.01, 14.87], [3.24, 9.55, 14.87], [0.0, 8.41, 15.33], [1.62, 6.66, 17.03], [0.0, 8.05, 17.48], [1.62, 5.52, 17.48], [1.62, 9.45, 17.94], [3.24, 7.69, 19.64], [1.63, 9.1, 20.09], [0.0, 6.56, 20.08], [0.0, 5.42, 20.51], [1.64, 8.8, 22.24], [0.01, 5.07, 22.66], [1.6, 7.65, 22.67], [1.57, 6.49, 23.05], [1.62, 12.61, 6.7], [-3.24, 8.85, 7.14], [1.62, 11.44, 7.02], [1.62, 10.26, 7.39], [-3.24, 8.62, 9.27], [-4.87, 10.01, 9.63], [-0.0, 12.54, 9.68], [-0.0, 11.39, 10.09], [-4.86, 9.65, 11.81], [0.0, 11.04, 12.27], [-4.86, 8.51, 12.27], [1.62, 12.43, 12.72], [-3.24, 5.62, 14.42], [1.62, 12.08, 14.87], [-3.24, 9.55, 14.87], [0.0, 13.47, 15.33], [1.62, 11.72, 17.03], [0.0, 13.12, 17.48], [1.62, 10.58, 17.48], [-4.86, 9.45, 17.94], [-3.25, 7.71, 19.66], [-4.87, 9.1, 20.11], [-0.01, 11.63, 20.1], [-0.01, 10.49, 20.55], [-4.89, 8.79, 22.3], [0.03, 10.17, 22.71], [-4.83, 7.63, 22.7], [1.71, 11.54, 23.09], [4.86, 7.54, 6.7], [-0.0, 3.78, 7.14], [4.86, 6.38, 7.02], [4.86, 5.2, 7.39], [-0.0, 3.56, 9.27], [-1.62, 4.95, 9.63], [3.24, 7.47, 9.68], [3.24, 6.33, 10.09], [-1.62, 4.58, 11.81], [3.24, 5.98, 12.27], [-1.62, 3.44, 12.27], [4.86, 7.37, 12.72], [0.0, 0.56, 14.42], [4.86, 7.01, 14.87], [0.0, 4.48, 14.87], [3.24, 8.41, 15.33], [4.86, 6.66, 17.03], [3.24, 8.05, 17.48], [4.86, 5.52, 17.48], [-1.62, 4.38, 17.94], [0.01, 2.62, 19.64], [-1.62, 4.02, 20.09], [3.24, 6.55, 20.09], [3.24, 5.41, 20.53], [-1.6, 3.68, 22.25], [3.2, 5.1, 22.7], [4.83, 7.6, 22.69], [4.78, 6.44, 23.09], [-3.14, 7.95, 36.6], [-2.56, 9.42, 34.34], [-1.98, 10.89, 32.11], [-3.13, 8.02, 29.88], [-2.53, 9.53, 27.61], [-1.55, 8.34, 25.38], [-3.57, 10.65, 36.6], [-2.99, 12.12, 34.34], [4.07, 3.46, 32.11], [-3.55, 10.71, 29.86], [-3.0, 12.21, 27.58], [-1.93, 11.04, 25.27], [2.48, 3.22, 36.6], [3.06, 4.69, 34.34], [3.64, 6.16, 32.11], [2.49, 3.28, 29.86], [3.07, 4.8, 27.63], [4.09, 3.61, 25.39], [1.18, 11.32, 36.6], [-4.72, 7.73, 34.34], [-4.14, 9.2, 32.11], [1.18, 11.39, 29.9], [-4.73, 7.83, 27.68], [-3.77, 6.62, 25.35], [0.75, 14.03, 36.6], [-5.16, 10.43, 34.34], [1.91, 1.78, 32.11], [-5.74, 9.03, 29.91], [-5.15, 10.53, 27.68], [-4.13, 9.33, 25.42], [0.32, 1.53, 36.6], [0.9, 3.0, 34.34], [1.48, 4.48, 32.11], [0.32, 1.6, 29.89], [0.92, 3.09, 27.63], [1.91, 1.86, 25.31], [-0.11, 4.23, 36.6], [0.47, 5.7, 34.34], [1.05, 7.18, 32.11], [-0.11, 4.29, 29.87], [0.44, 5.78, 27.59], [1.51, 4.58, 25.38], [-0.55, 6.94, 36.6], [0.03, 8.4, 34.34], [0.61, 9.88, 32.11], [-0.55, 6.98, 29.84], [0.06, 8.46, 27.6], [1.1, 7.26, 25.3], [-0.98, 9.64, 36.6], [-0.4, 11.1, 34.34], [0.18, 12.58, 32.11], [-0.97, 9.68, 29.86], [-0.41, 11.19, 27.66], [0.62, 9.97, 25.43], [-1.41, 12.34, 36.6], [-0.83, 13.81, 34.34], [6.23, 5.15, 32.11], [-1.42, 12.39, 29.88], [-0.84, 13.9, 27.69], [0.19, 12.73, 25.46], [4.64, 4.91, 36.6], [5.22, 6.38, 34.34], [-0.68, 2.79, 32.11], [4.63, 4.98, 29.89], [5.21, 6.51, 27.69], [6.25, 5.27, 25.48], [4.21, 7.61, 36.6], [-1.7, 4.02, 34.34], [-1.12, 5.49, 32.11], [4.19, 7.69, 29.89], [-1.69, 4.15, 27.63], [-0.65, 2.94, 25.44], [-2.71, 5.25, 36.6], [-2.13, 6.72, 34.34], [-1.55, 8.19, 32.11], [-2.7, 5.32, 29.87], [-2.16, 6.82, 27.6], [-1.14, 5.65, 25.25], [2.05, 5.92, 36.6], [2.63, 7.39, 34.34], [3.21, 8.87, 32.11], [2.04, 5.98, 29.86], [2.62, 7.48, 27.62], [3.73, 6.3, 25.33], [1.62, 8.62, 36.6], [2.2, 10.09, 34.34], [-3.71, 6.5, 32.11], [1.61, 8.68, 29.87], [2.19, 10.2, 27.67], [3.21, 9.0, 25.42]], "largest_force_eV_per_A": 0.029}, "run_times": ["structure search with the learned potential PET-MAD and D3 (258 atoms): 1,220 s on 16 vCPUs (AMD EPYC).", "r²SCAN+rVV10 potentials and edges of a bulk crystal in our DFT code (4 atoms): 4 s on 16 vCPUs (AMD EPYC).", "HSE06 band edges of a bulk crystal in our DFT code (4 atoms): 6 s on 16 vCPUs (AMD EPYC).", "r²SCAN+rVV10 relaxation of a slab in our DFT code, 3 runs (90 to 258 atoms): 69 to 1,364 s each on 16 vCPUs (Intel Xeon).", "r²SCAN+rVV10 single point of a slab in our DFT code (258 atoms): 411 s on 60 vCPUs (AMD EPYC).", "r²SCAN+rVV10 single point of a slab in our DFT code, 2 runs (90 to 168 atoms): 301 to 378 s each on 16 vCPUs (Intel Xeon)."]}